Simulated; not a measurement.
{"series": "Local modes of O on a site of As paired with another defect, in zinc-blende GaAs", "what_changes": "the partner, with the pair's charge", "about": "These values are gathered from the members' own records, and the series may have further members that aren't given here. A pair of members is compared in the methods that have both. The methods disagree on it if two put it in opposite orders, each by more than any stated margin, and it's otherwise too close to tell if one is within that margin. Signs are counted likewise. A percentage is null where the mean size is within the margin. Agreement between methods doesn't show that they're right.", "quantities": [{"quantity": "the harmonic wavenumber of the highest local vibrational mode of the defect's light atoms and their neighbours, in cm⁻¹", "methods_and_checks": ["Plane-wave PAW DFT in VASP, by finite displacements, in cells of 64 to 224 sites. Each method relaxes the defect itself, on one fixed lattice. A mode counts as local only outside the host's phonon bands, so a defect with none may still vibrate faster than one whose mode lies in a gap between them. Another method's value is for the mode that is highest in r²SCAN, though it may not be that method's own highest. It's r²SCAN's value times their ratio, which may be from a smaller cell or fewer k-points. A small v is a vacancy. For modes of heavier atoms, r²SCAN passed a check against 45 measured lines in semiconductors, with none in an oxide. It found no mode for one. Its harmonic values of the rest were 2.0% off on average and 9% at worst, and its changes between defects in one host were 8% off, with the right sign in 269 of the 270 that were over 3%. HSE06 was about 2% off, and PBEsol and RPBE 3 to 4% too low."], "members": [{"member": "O_As–v_Ga(-2)", "note": "In r²SCAN it lies 41% above the host's phonon bands. The light atom with the largest share is O (92%), which is nearest to Ga at 2.01 Å and Ga at 2.01 Å.", "r²SCAN": 403.0, "HSE06": 400.0, "PBEsol": 385.0, "RPBE": 386.0}, {"member": "O_As–v_Ga(0)", "note": "In r²SCAN it lies 45% above the host's phonon bands. The light atom with the largest share is O (92%), which is nearest to Ga at 2.01 Å and Ga at 2.01 Å. Its spin is undecided. A small gap between its levels may soften it.", "r²SCAN": 413.0, "HSE06": 409.0, "PBEsol": 402.0, "RPBE": 400.0}, {"member": "O_As–O_As(+2)", "note": "In r²SCAN it lies 56% above the host's phonon bands. The light atom with the largest share is O (47%), which is nearest to Ga at 1.98 Å and Ga at 2.03 Å.", "r²SCAN": 445.0, "HSE06": 443.0, "PBEsol": 429.0, "RPBE": 412.0}, {"member": "Mg_Ga–O_As(-2)", "note": "In r²SCAN it lies 87% above the host's phonon bands. The light atom with the largest share is O (90%), which is nearest to Ga at 1.92 Å and Ga at 1.92 Å.", "r²SCAN": 532.0, "HSE06": 537.0, "PBEsol": 497.0, "RPBE": 489.0}, {"member": "Mg_Ga–O_As(0)", "note": "In r²SCAN it lies 68% above the host's phonon bands. The light atom with the largest share is O (78%), which is nearest to Ga at 1.97 Å and Ga at 1.97 Å.", "r²SCAN": 479.0, "HSE06": 478.0, "PBEsol": 475.0, "RPBE": 480.0}, {"member": "O_As–Si_Ga(+2)", "note": "In r²SCAN it lies 198% above the host's phonon bands. The light atom with the largest share is O (64%), which is nearest to Si at 1.63 Å and Ga at 1.98 Å.", "r²SCAN": 849.0, "HSE06": 866.0, "PBEsol": 826.0, "RPBE": 797.0}, {"member": "O_As–Si_Ga(0)", "note": "In r²SCAN it lies 210% above the host's phonon bands. The light atom with the largest share is O (66%), which is nearest to Si at 1.62 Å and Ga at 1.97 Å.", "r²SCAN": 884.0, "HSE06": 892.0, "PBEsol": 841.0, "RPBE": 833.0}, {"member": "Cu_Ga–O_As(-1)", "note": "In r²SCAN it lies 41% above the host's phonon bands. The light atom with the largest share is O (92%), which is nearest to Ga at 2.01 Å and Ga at 2.01 Å.", "r²SCAN": 401.0, "HSE06": 397.0, "PBEsol": 388.0, "RPBE": 383.0}, {"member": "O_As–Zn_Ga(0)", "note": "In r²SCAN it lies 38% above the host's phonon bands. The light atom with the largest share is O (92%), which is nearest to Ga at 2.02 Å and Ga at 2.02 Å.", "r²SCAN": 394.0, "HSE06": 394.0, "PBEsol": 382.0, "RPBE": 378.0}, {"member": "Ga_As–O_As(+1)", "note": "In r²SCAN it lies 56% above the host's phonon bands. The light atom with the largest share is O (92%), which is nearest to Ga at 1.98 Å and Ga at 1.99 Å. Its spin is undecided. A small gap between its levels may soften it.", "r²SCAN": 444.0, "HSE06": 451.0, "PBEsol": 427.0, "RPBE": 416.0}, {"member": "Ga_As–O_As(-1)", "note": "In r²SCAN it lies 37% above the host's phonon bands. The light atom with the largest share is O (92%), which is nearest to Ga at 2.02 Å and Ga at 2.03 Å.", "r²SCAN": 391.0, "HSE06": 391.0, "PBEsol": 381.0, "RPBE": 375.0}, {"member": "As_Ga–O_As(+1)", "note": "In r²SCAN it lies 48% above the host's phonon bands. The light atom with the largest share is O (92%), which is nearest to Ga at 2.00 Å and Ga at 2.00 Å.", "r²SCAN": 422.0, "HSE06": 421.0, "PBEsol": 405.0, "RPBE": 404.0}, {"member": "As_Ga–O_As(-1)", "note": "In r²SCAN it lies 119% above the host's phonon bands. The light atom with the largest share is O (90%), which is nearest to Ga at 1.87 Å and Ga at 1.87 Å. It's sensitive to the cell's size.", "r²SCAN": 623.0, "PBEsol": 533.0, "RPBE": 523.0}, {"member": "O_As–Sn_Ga(0)", "note": "In r²SCAN it lies 43% above the host's phonon bands. The light atom with the largest share is O (91%), which is nearest to Ga at 2.00 Å and Ga at 2.00 Å.", "r²SCAN": 408.0, "HSE06": 405.0, "PBEsol": 388.0, "RPBE": 387.0}], "agreement": {"margin": 10.0, "all methods": {"on_each_member's_sign": {"agree": 14, "disagree": 0}, "on_each_pair's_order": {"agree": 75, "disagree": 0, "too_close_to_tell": 16}}, "PBEsol against r²SCAN": {"on_each_member's_sign": {"agree": 14, "disagree": 0}, "on_each_pair's_order": {"agree": 77, "disagree": 0, "too_close_to_tell": 14}, "mean_difference": -23.5, "mean_absolute_difference_as_percent_of_the_mean_size": 4.6, "mean_absolute_difference_in_changes_between_members_as_percent_of_their_mean_size": 12.3}, "RPBE against r²SCAN": {"on_each_member's_sign": {"agree": 14, "disagree": 0}, "on_each_pair's_order": {"agree": 77, "disagree": 0, "too_close_to_tell": 14}, "mean_difference": -30.4, "mean_absolute_difference_as_percent_of_the_mean_size": 6.0, "mean_absolute_difference_in_changes_between_members_as_percent_of_their_mean_size": 16.0}, "HSE06 against r²SCAN": {"on_each_member's_sign": {"agree": 13, "disagree": 0}, "on_each_pair's_order": {"agree": 66, "disagree": 0, "too_close_to_tell": 12}, "mean_difference": 1.46, "mean_absolute_difference_as_percent_of_the_mean_size": 0.9, "mean_absolute_difference_in_changes_between_members_as_percent_of_their_mean_size": 4.2}}}]}